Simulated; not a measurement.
{"formula": "SrPd2Sb", "space_group": "Pna2_1", "property": "orbital make-up of the electronic states", "method": {"name": "r²SCAN, with Löwdin's projections of the states", "program": "our DFT code", "known_error": "In our tests on 61 crystals, our DFT code and VASP agreed within 0.05 eV on a centre and 1 point on a share nine times in ten, but another choice of orbitals often changes a share by 10 to 60% of itself, and typically moves a centre by 0.1 eV, or by 0.3 for an early metal's d and 0.7 for a metal's p."}, "notes": ["Our DFT code projects the states on free atoms' orbitals, made orthogonal by Löwdin's method, and our own script averages over energy, so counts and shares are approximate.", "A shell's centre is the mean energy of the middle 80% of its filled states, over all its element's atoms, and its marks are the means around their 10% and 90% points. Its count includes its share of the bonds, so a formally empty shell has one too.", "Energies are from the Fermi level, and states are counted down to −12 eV, or −17 for Sb 5s and Sb 5p. A shell may have gaps between its marks, so its centre is a mean and needn't be a level. Weight in a distant band can pull a mark far out, and the centre too.", "Densities of states are of both spins, and are converged to about 5%, except beside narrow peaks and in dips. Those at the Fermi level are averaged over about 0.1 eV, so beside a steep edge they take in its tail.", "The rest of the states lies in shells that aren't named, such as most elements' outer s, or in no orbital, as between the atoms. Most metals' empty p shells aren't projected on, so their neighbours' counts and shares take in part of that weight.", "The empty d shell of Sr is projected on for the shares, and not for the counts.", "The d shell of Sr is wide enough to take in part of the neighbours' states, so its weight at the Fermi level can be too high.", "These states are calculated without spin–orbit coupling, which would split Sb 5p."], "structure": {"cell": {"a": 7.734, "b": 6.411, "c": 7.198}, "sites": [["Sr", "4a", -0.0013, 0.1493, 0], ["Pd", "4a", 0.1499, 0.6333, 0.1487], ["Pd", "4a", 0.1775, 0.5301, 0.763], ["Sb", "4a", 0.1405, 0.3491, 0.425]], "relaxed_in": "r²SCAN", "starting_structure": "a guess, made by putting other elements into another crystal's structure, and relaxing or resizing it with learned potentials"}, "values": {"filled_shells": {"Pd 4d": {"electrons_per_atom": 9.5, "centre_eV": -3.01, "lower_mark_eV": -4.5, "upper_mark_eV": -1.7}, "Sb 5s": {"electrons_per_atom": 1.6, "centre_eV": -10.09, "lower_mark_eV": -10.7, "upper_mark_eV": -5.1}, "Sb 5p": {"electrons_per_atom": 3.8, "centre_eV": -3.44, "lower_mark_eV": -5.4, "upper_mark_eV": -0.7}}, "states_at_the_fermi_level_per_eV_per_atom": 0.25, "mean_states_per_eV_per_atom_in_ranges_from_the_fermi_level": {"−1.5 to 0 eV": 0.47, "−0.3 to 0 eV": 0.25, "0 to 0.3 eV": 0.3, "0 to 1.5 eV": 0.35}, "shares_at_the_fermi_level_percent": {"Sb 5p": 35, "Pd 4d": 34, "Sr 4d": 16, "Sb 5s": 2, "the rest": 13}, "states_at_the_fermi_level_per_eV_per_atom_of_its_element": {"Sr 4d": 0.16, "Pd 4d": 0.17, "Sb 5s": 0.017, "Sb 5p": 0.35}}, "ground_state": {"method": "r²SCAN", "program": "our DFT code", "energy_above_hull_meV_per_atom": 0, "magnetic_order": "none"}, "notes_on_the_results": {"notes": ["Within 1.5 eV of the Fermi level the density of states, per eV and atom and averaged over about 0.1 eV, is highest (0.66) at −0.95 eV. Within 1.5 eV of the Fermi level it is lowest (0.21) at +0.95 eV.", "The remaining notes are on the crystal's structure and ground state.", "An estimate puts this formula's other structure higher. It rests on a stored DFT result in our DFT code's r²SCAN+rVV10, shifted by a fit to the scale of our DFT code's r²SCAN. Only the shift depends on a structure that a learned potential relaxed."]}, "run_times": {"this_property": ["Our DFT code, r²SCAN single point with density of states, 2 runs (16 atoms, 150 k-points, 810-point k-mesh for the density of states): 64 s to 2.8 min each on 16 vCPUs.", "Of these, the runs added for the analysis of the shells (methods run: r²SCAN) used 17 vCPU-minutes.", "Of these, the runs added for the analysis of the Fermi level (methods run: r²SCAN) used 45 vCPU-minutes.", "A calculation may also rest on runs that weren't added for it."]}}